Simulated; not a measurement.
{"series": "Adsorption of NHx on fluorinated monoclinic HfO₂(001), with 7.6 bridging F per nm²", "what_changes": "the number of H", "about": "These values are gathered from the members' own records, and the series may have further members that aren't given here. A pair of members is compared in the methods that have both. The methods disagree on it if two put it in opposite orders, each by more than any stated margin, and it's otherwise too close to tell if one is within that margin. Signs are counted likewise. A percentage is null where the mean size is within the margin. Agreement between methods doesn't show that they're right.", "quantities": [{"quantity": "adsorption energy, in eV", "methods_and_checks": ["Plane-wave PAW DFT, with one adsorbate in a periodic slab's cell. A learned potential proposed the poses, r²SCAN+rVV10 relaxed the best, and the other functionals took its lowest structure, which they relaxed again on metals and left as it was elsewhere, so another form may be lower in them. Each value is for the lowest structure found in which the adsorbate stays whole, counted from the clean slab and the free adsorbate, and is negative for binding. A member that reacted in every start, or in effect in its lowest structure, is missing. Reactions weren't searched for and no barrier was calculated, so a member with no remark on a lower product may be only metastable too. Members can also differ in their cell, as each one's coverage shows, and unlike surfaces in their slab's thickness and in how fully they're ended."], "members": [{"member": "N", "note": "0.9 per nm²; N bonded to the surface's Hf at 2.08 Å, with 1 Hf–O bond of the slab opened; counted from a metastable form of the clean slab; its class is unchecked against measurements", "r²SCAN+rVV10": -1.55, "rev-vdW-DF2": -1.91, "RPBE-D3": -1.69, "HSE06-D3": -1.6, "ωB97M-V": -1.39}, {"member": "NH2", "note": "0.9 per nm²; N bonded to the surface's Hf at 2.31 Å, hydrogen-bonded; counted from a metastable form of the clean slab; its class is unchecked against measurements", "r²SCAN+rVV10": -1.37, "rev-vdW-DF2": -1.26, "RPBE-D3": -1.1, "HSE06-D3": -1.28, "ωB97M-V": -1.34}, {"member": "NH3", "note": "0.9 per nm²; N bonded to the surface's Hf at 2.33 Å, hydrogen-bonded; counted from a metastable form of the clean slab; its class is unchecked against measurements", "r²SCAN+rVV10": -1.59, "rev-vdW-DF2": -1.44, "RPBE-D3": -1.34, "HSE06-D3": -1.53, "ωB97M-V": -1.59}], "agreement": {"margin": 0.05, "all methods": {"on_each_member's_sign": {"agree": 3, "disagree": 0}, "on_each_pair's_order": {"agree": 1, "disagree": 1, "too_close_to_tell": 1}}, "rev-vdW-DF2 against r²SCAN+rVV10": {"on_each_member's_sign": {"agree": 3, "disagree": 0}, "on_each_pair's_order": {"agree": 2, "disagree": 0, "too_close_to_tell": 1}, "mean_difference": -0.0333, "mean_absolute_difference_as_percent_of_the_mean_size": 13.7, "mean_absolute_difference_in_changes_between_members_as_percent_of_their_mean_size": 231.8}, "RPBE-D3 against r²SCAN+rVV10": {"on_each_member's_sign": {"agree": 3, "disagree": 0}, "on_each_pair's_order": {"agree": 2, "disagree": 0, "too_close_to_tell": 1}, "mean_difference": 0.127, "mean_absolute_difference_as_percent_of_the_mean_size": 14.6, "mean_absolute_difference_in_changes_between_members_as_percent_of_their_mean_size": 186.4}, "HSE06-D3 against r²SCAN+rVV10": {"on_each_member's_sign": {"agree": 3, "disagree": 0}, "on_each_pair's_order": {"agree": 2, "disagree": 0, "too_close_to_tell": 1}, "mean_difference": 0.0333, "mean_absolute_difference_as_percent_of_the_mean_size": 4.4, "mean_absolute_difference_in_changes_between_members_as_percent_of_their_mean_size": 63.6}, "ωB97M-V against r²SCAN+rVV10": {"on_each_member's_sign": {"agree": 3, "disagree": 0}, "on_each_pair's_order": {"agree": 1, "disagree": 0, "too_close_to_tell": 2}, "mean_difference": 0.0633, "mean_absolute_difference_as_percent_of_the_mean_size": 4.2, "mean_absolute_difference_in_changes_between_members_as_percent_of_their_mean_size": 72.7}}}]}